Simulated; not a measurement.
{"material": "P-62m Pd₂Si(10-10) on I4₁/amd CaCrO₄(100)", "family": "metals on semiconductors and insulators", "design": {"substrate": "CaCrO4", "film": "Pd2Si", "fit": 1}, "method": "One abrupt interface between two stoichiometric slabs in vacuum, at 0 K, with the film strained to the substrate. Indices are on the axes of each space group's standard setting. Each crystal was relaxed beforehand in r²SCAN+rVV10 in VASP. The learned potential PET-MAD ranked its faces and endings, and with D3 chose the arrangement, and but for magnetic metals and some other magnets set the film's thinning and inner displacements and each slab's far face, which DFT holds as they are. r²SCAN+rVV10 in our DFT code (PAW, 480 eV, dipole correction) relaxed up to 6 Å on each side of the interface, and the same atoms of each slab alone, for up to three pairs of endings. The values are those of the pair whose joined cell has the lowest energy in that DFT, once their unlike far faces are allowed for. The joined cells have the same atoms, and what one far face costs more than another is taken from single points of the same method, on slabs as wide as one repeat of the ending, which have those far faces, as the potential relaxed them, under the same top. Band edges are those of the unstrained bulk crystals in HSE06, plus any spin–orbit shift, lined up by the atoms' potentials in each slab's middle, and followed to the interface along any field there.", "check_against_measurements": {"summary": "The barriers were compared with published measurements on 249 pairs, whatever face was measured and with a pair's two barriers related by its measured gap, and were 0.45 eV off for electrons and 0.53 for holes (root mean square), with the largest misses on wide gaps. Their differences between two substrates under one metal beat predicting none, though for electrons only narrowly without the gaps of over 5 eV, but those between two metals on one substrate didn't: they were 0.44 eV off against 0.38, though 70% of those measured at 0.2 eV or more had the right sign. The works were compared with those of 62 pairs, mostly from liquid drops on ceramics or glass and then raised by 28% (the median by which the solid metals' calculated surface energies exceed their liquids' measured surface tensions), and were 0.76 J/m² too high on average, most of all on nitrides, SiC and diamond, and their differences were worse than predicting none (1.04 against 0.54 J/m²). The dipole is unchecked. Where two metals' barriers were calculated to differ by 0.65 eV or more, the measured difference was typically a third of that, so a ranking of metals is the calculation's, and may not hold in real contacts. The 25 electron barriers that were calculated at 0.6 eV or less, with 1.5 eV or more for holes, were 0.5 eV too low on average. About a fifth of the library was added after this comparison: most of its magnets, ordered alloys and semimetals, every crystal of over 24 atoms, and those with Pr, Nd or a noble gas. Eleven electron barriers with those metals, seven of them Cr's, were then 0.77 eV off, or 0.43 without Cr on BN, which was 2.2 eV too low. Three more were stopped unfinished.", "properties": {"electron barrier": {"bar": "missed, with an error in a change of substrate of 0.63 eV, against a bar of 0.40 and 1.31 for predicting no change", "least_change_taken_as_resolved": "0.65 eV"}, "hole barrier": {"bar": "missed, with an error in a change of substrate of 0.80 eV, against a bar of 0.40 and 1.71 for predicting no change", "least_change_taken_as_resolved": "0.8 eV"}}, "failed": {"a barrier's change between two metals on one substrate": "an error of 0.44 eV, against a bar of 0.40 and 0.38 for predicting no change", "work of separation": "an error in a change of 1.04 J/m², against a bar of 0.45 and 0.54 for predicting no change"}}, "known_limit": "Against measurements of liquid metals on crystals with a gap, this method's works of separation did worse than predicting no change. They are those of ideal, clean faces, and can be many times the measured ones, above all on diamond, SiC and nitrides. Our DFT code often warns that a k-mesh, which is shifted off Γ, lacks the crystal's symmetry. For 107 bulk crystals with that warning, the HSE06 gaps were within 0.1 eV of VASP's. Its effect on the slabs is untested.", "warnings": ["Nothing tests how far the two crystals would react in time, or whether this interface could be grown. Other faces, endings or oxygen contents can give very different values."], "caution": "Some of these results are doubtful; see the notes after them.", "substrate": {"formula": "CaCrO4", "space_group": "I4_1/amd", "lattice_lengths_A": [7.217, 7.217, 6.256], "face": "(100)", "cells_in_the_ending": 1, "outer_planes_before_relaxing": "O₂, Ca₂Cr₂O₄ at 1.3 Å, O₂ at 2.6 Å", "on_the_relaxed_bare_face": "each element's outermost atom lies at a depth of 0.0 Å for O, 1.2 Å for Cr and 1.3 Å for Ca", "hse06_gap_eV": 3.56, "r2scan_rvv10_gap_without_spin_orbit_coupling_eV": 2.47, "spin_orbit_coupling_included": false, "bare_ionisation_energy_eV": 8.56, "bare_electron_affinity_eV": 5.0}, "film": {"formula": "Pd2Si", "space_group": "P-62m", "lattice_lengths_A": [6.466, 6.466, 3.492], "face": "(10-10)", "cells_in_the_ending": 1, "outer_planes_before_relaxing": "Pd₂Si, Pd at 1.5 Å, Si at 1.9 Å, Pd at 2.2 Å", "on_the_relaxed_bare_face": "each element's outermost atom lies at a depth of 0.0 Å for Pd and 0.1 Å for Si", "note": "The lattice lengths are the unstrained crystal's, and the bare levels the strained film's.", "bare_work_function_eV": 4.68}, "fit": "2 cells of Pd₂Si(10-10) on 1 of CaCrO₄(100), with [1-210] along [001], in 45.2 Å² and 114 atoms; the film is strained by +3.4% and −3.2% in the plane and +0.2% along its normal", "values": {"electron_barrier_eV": 0.27, "hole_barrier_eV": 3.29, "work_of_separation_J_per_m2": 1.21, "shortest_distance_across_A": 1.68, "interface_dipole_eV": -0.59}, "standard_errors": {"electron_barrier_eV": 0.2, "hole_barrier_eV": 0.2, "interface_dipole_eV": 0.2}, "definitions": {"electron_barrier_eV": "The substrate's conduction edge less the Fermi level.", "hole_barrier_eV": "The Fermi level less the substrate's valence edge.", "work_of_separation_J_per_m2": "The energy to part the interface into two relaxed slabs, with the film still strained.", "shortest_distance_across_A": "The shortest distance between an atom of the substrate and one of the film.", "interface_dipole_eV": "How far joining raises the film's levels against the substrate's, from where a common vacuum level puts them.", "standard_errors": "Rough allowances for tied endings, a field in a slab, charge in r²SCAN's bands or a semimetal's gap on the k-mesh. They aren't statistical, and leave out the method's own error."}, "search": ["the learned potential PET-MAD, with D3's dispersion, relaxed 30 placings of 3 pairs of endings, and has a work of separation of 1.32 J/m² for this one", "CaCrO₄ ends, before relaxing and in one cell of its face, in O₂, Ca₂Cr₂O₄ at 1.3 Å, O₂ at 2.6 Å", "Pd₂Si ends, before relaxing and in one cell of its face, in Pd₂Si, Pd at 1.5 Å, Si at 1.9 Å, Pd at 2.2 Å"], "other_endings": null, "bonding": "shortest distance across 1.68 Å (Si–O, the film's atom first); contacts within 1.17 times their covalent radii and 0.7 Å of both atoms' shortest: Si–O 4.4 per nm² at 1.68–1.70 Å, Pd–Ca 2.2 per nm² at 3.52 Å", "structure": {"cell_A": [[6.256, 0.0, 0.0], [0.0, 7.217, 0.0], [0.0, 0.0, 48.0]], "symbols": "O O Ca Ca Cr Cr O O O O O O O O Ca Ca Cr Cr O O O O O O O O Ca Ca Cr Cr O O O O O O O O Ca Ca Cr Cr O O O O O O O O Ca Ca Cr Cr O O O O O O Pd Si Pd Pd Si Pd Pd Pd Si Pd Si Pd Pd Si Pd Pd Pd Si Pd Si Pd Pd Si Pd Pd Pd Si Pd Si Pd Pd Si Pd Pd Pd Si Pd Si Pd Pd Si Pd Pd Pd Si Pd Si Pd Pd Si Pd Pd Pd Si", "substrate_atoms": 60, "positions_from_the_learned_potential_A": [[2.12, 7.2, 7.06], [2.57, 3.6, 7.06], [4.64, 3.6, 8.41], [0.05, 7.21, 8.41], [3.16, 7.21, 8.29], [1.54, 3.6, 8.29], [4.18, 5.91, 8.25], [0.52, 4.9, 8.25], [4.17, 1.29, 8.24], [0.52, 2.3, 8.24], [2.51, 3.59, 9.63], [2.19, 7.21, 9.63], [5.25, 3.6, 10.64], [5.7, 0.0, 10.64], [1.58, 7.22, 11.92], [3.12, 3.61, 11.92], [6.25, 3.61, 11.94], [4.7, 7.22, 11.94], [0.99, 2.31, 11.95], [3.7, 1.3, 11.95], [0.99, 4.91, 11.94], [3.71, 5.91, 11.94], [5.7, 7.22, 13.24], [5.25, 3.61, 13.24], [2.12, 0.0, 14.23], [2.57, 3.61, 14.23], [4.69, 3.61, 15.53], [0.0, 0.0, 15.53], [3.13, 0.0, 15.53], [1.56, 3.61, 15.53], [4.14, 5.91, 15.53], [0.55, 4.92, 15.53], [4.14, 1.31, 15.53], [0.55, 2.3, 15.53], [2.57, 3.61, 16.84], [2.12, 0.0, 16.84], [5.25, 3.61, 17.83], [5.7, 0.0, 17.83], [1.56, 0.0, 19.07], [3.12, 3.61, 19.09], [6.25, 3.61, 19.13], [4.69, 0.0, 19.12], [0.99, 2.31, 19.14], [3.7, 1.3, 19.13], [0.99, 4.91, 19.13], [3.7, 5.92, 19.13], [5.69, 7.22, 20.43], [5.26, 3.62, 20.46], [2.11, 7.22, 21.39], [2.52, 3.63, 21.44], [4.68, 3.62, 22.69], [0.0, 0.01, 22.63], [3.18, 0.01, 22.62], [1.5, 3.62, 22.71], [4.17, 5.92, 22.73], [0.52, 4.94, 22.94], [4.16, 1.32, 22.71], [0.52, 2.3, 22.92], [2.63, 3.61, 24.07], [2.1, 0.01, 23.99], [5.83, 5.42, 40.94], [1.93, 5.43, 40.49], [3.63, 3.62, 40.22], [0.75, 3.62, 39.08], [5.11, 5.44, 38.78], [2.81, 5.42, 38.25], [4.44, 3.62, 36.78], [0.29, 5.43, 36.88], [1.94, 3.62, 36.83], [2.76, 5.42, 35.38], [5.08, 5.42, 34.98], [0.67, 3.62, 34.65], [3.8, 3.62, 33.45], [1.95, 5.43, 33.13], [5.89, 5.42, 32.72], [1.28, 3.61, 31.25], [3.42, 5.42, 31.25], [5.06, 3.62, 31.25], [5.87, 5.42, 29.77], [1.96, 5.43, 29.38], [3.73, 3.62, 29.08], [0.84, 3.62, 27.97], [5.17, 5.47, 27.52], [2.79, 5.46, 27.08], [4.59, 3.62, 26.17], [0.41, 5.35, 25.64], [2.13, 3.62, 25.69], [5.83, 1.81, 40.94], [1.93, 1.82, 40.49], [3.63, 0.01, 40.22], [0.75, 0.01, 39.08], [5.11, 1.83, 38.78], [2.81, 1.81, 38.25], [4.44, 0.01, 36.78], [0.29, 1.82, 36.88], [1.94, 0.01, 36.83], [2.76, 1.81, 35.38], [5.08, 1.82, 34.98], [0.67, 0.01, 34.65], [3.8, 0.01, 33.45], [1.95, 1.82, 33.13], [5.89, 1.81, 32.72], [1.28, 7.22, 31.25], [3.42, 1.81, 31.25], [5.06, 0.01, 31.25], [5.87, 1.81, 29.77], [1.96, 1.81, 29.38], [3.74, 0.01, 29.09], [0.77, 0.01, 27.92], [5.17, 1.77, 27.52], [2.79, 1.77, 27.08], [4.61, 0.01, 26.01], [0.41, 1.88, 25.65], [2.0, 0.01, 25.66]], "relaxed_positions_A": [[2.12, 7.2, 7.06], [2.57, 3.6, 7.06], [4.64, 3.6, 8.41], [0.05, 7.21, 8.41], [3.16, 7.21, 8.29], [1.54, 3.6, 8.29], [4.18, 5.91, 8.25], [0.52, 4.9, 8.25], [4.17, 1.29, 8.24], [0.52, 2.3, 8.24], [2.51, 3.59, 9.63], [2.19, 7.21, 9.63], [5.25, 3.6, 10.64], [5.7, 0.0, 10.64], [1.58, 7.22, 11.92], [3.12, 3.61, 11.92], [6.25, 3.61, 11.94], [4.7, 7.22, 11.94], [0.99, 2.31, 11.95], [3.7, 1.3, 11.95], [0.99, 4.91, 11.94], [3.71, 5.91, 11.94], [5.7, 7.22, 13.24], [5.25, 3.61, 13.24], [2.12, 0.0, 14.23], [2.57, 3.61, 14.23], [4.69, 3.61, 15.53], [0.0, 0.0, 15.53], [3.13, 0.0, 15.53], [1.56, 3.61, 15.53], [4.14, 5.91, 15.53], [0.55, 4.92, 15.53], [4.14, 1.31, 15.53], [0.55, 2.3, 15.53], [2.57, 3.61, 16.84], [2.12, 0.0, 16.84], [5.25, 3.61, 17.83], [5.7, 0.0, 17.83], [1.55, 0.0, 19.09], [3.12, 3.61, 19.13], [6.25, 3.61, 19.13], [4.68, 0.0, 19.12], [0.99, 2.31, 19.13], [3.69, 1.3, 19.12], [0.99, 4.91, 19.13], [3.69, 5.92, 19.12], [5.69, 7.22, 20.42], [5.26, 3.61, 20.46], [2.11, 7.22, 21.37], [2.48, 3.62, 21.45], [4.68, 3.62, 22.72], [0.02, 0.01, 22.64], [3.19, 0.01, 22.6], [1.5, 3.62, 22.75], [4.19, 5.92, 22.69], [0.51, 4.94, 23.01], [4.19, 1.32, 22.68], [0.51, 2.29, 23.01], [2.67, 3.61, 24.08], [2.13, 0.01, 23.98], [5.82, 5.42, 40.95], [1.91, 5.43, 40.5], [3.61, 3.62, 40.23], [0.74, 3.62, 39.09], [5.09, 5.44, 38.79], [2.79, 5.43, 38.26], [4.43, 3.62, 36.79], [0.28, 5.43, 36.89], [1.92, 3.62, 36.84], [2.74, 5.42, 35.4], [5.07, 5.43, 34.99], [0.66, 3.62, 34.67], [3.79, 3.62, 33.47], [1.94, 5.43, 33.14], [5.87, 5.42, 32.73], [1.27, 3.61, 31.26], [3.4, 5.42, 31.26], [5.05, 3.62, 31.26], [5.86, 5.41, 29.76], [1.95, 5.43, 29.37], [3.67, 3.62, 29.1], [0.83, 3.62, 27.92], [5.18, 5.5, 27.51], [2.79, 5.48, 27.06], [4.6, 3.62, 26.24], [0.39, 5.35, 25.6], [2.16, 3.62, 25.7], [5.82, 1.81, 40.95], [1.91, 1.82, 40.5], [3.61, 0.01, 40.23], [0.74, 0.01, 39.09], [5.09, 1.83, 38.79], [2.79, 1.82, 38.26], [4.43, 0.01, 36.79], [0.28, 1.82, 36.89], [1.92, 0.01, 36.84], [2.74, 1.82, 35.4], [5.07, 1.82, 34.99], [0.66, 0.01, 34.67], [3.79, 0.01, 33.47], [1.94, 1.82, 33.14], [5.87, 1.82, 32.73], [1.27, 7.22, 31.26], [3.4, 1.81, 31.26], [5.05, 0.01, 31.26], [5.86, 1.82, 29.76], [1.95, 1.81, 29.37], [3.73, 0.01, 29.1], [0.75, 0.01, 27.89], [5.18, 1.73, 27.51], [2.79, 1.75, 27.06], [4.61, 0.01, 25.97], [0.39, 1.89, 25.6], [1.99, 0.01, 25.65]], "largest_force_eV_per_A": 0.016}, "notes_on_the_results": {"warnings": ["The Fermi level has reached r²SCAN's own conduction band, whose carriers hold it back, so the barriers are less sure. The edges are read just behind the relaxed atoms.", "The comparison with measurements ranked the pairs of endings by their works of separation less the learned potential's costs of cutting their faces, and wasn't repeated with this ranking."], "why_null": "Values of other_endings that aren't known to be sound are left out."}, "run_times": ["structure search with the learned potential PET-MAD and D3 (114 atoms): 307 s on 16 vCPUs (AMD EPYC).", "r²SCAN+rVV10 potentials and edges of a bulk crystal in our DFT code (12 atoms): 6 s on 16 vCPUs (Intel Xeon).", "HSE06 band edges of a bulk crystal in our DFT code (12 atoms): 11 s on 16 vCPUs (Intel Xeon).", "r²SCAN+rVV10 relaxation of a slab in our DFT code, 7 runs (54 to 114 atoms): 46 to 727 s each on 16 vCPUs (AMD EPYC, Intel Xeon).", "r²SCAN+rVV10 single point of a slab in our DFT code, 7 runs (54 to 114 atoms): 59 to 536 s each on 16 vCPUs (AMD EPYC, Intel Xeon).", "r²SCAN+rVV10 single points of two or three slabs that differ in their far faces, for the ranking, in our DFT code, 2 runs (27 to 36 atoms): 270 to 313 s each on 16 vCPUs (Intel Xeon).", "HSE06 band edges of CaCrO₄, at listed points and over the zone, in our DFT code (12 atoms): 13 s on 16 vCPUs (AMD EPYC)."]}